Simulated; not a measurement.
{"series": "Adsorption of the compounds MF3 on amorphous Al₂O₃ with 7.2 OH per nm²", "what_changes": "the central atom M", "about": "These values are gathered from the members' own records, and the series may have further members that aren't given here. A pair of members is compared in the methods that have both. The methods disagree on it if two put it in opposite orders, each by more than any stated margin, and it's otherwise too close to tell if one is within that margin. Signs are counted likewise. A percentage is null where the mean size is within the margin. Agreement between methods doesn't show that they're right.", "quantities": [{"quantity": "adsorption energy, in eV", "methods_and_checks": ["Plane-wave PAW DFT, with one adsorbate in a periodic slab's cell. A learned potential proposed the poses, r²SCAN+rVV10 relaxed the best, and the other functionals took its lowest structure, which they relaxed again on metals and left as it was elsewhere, so another form may be lower in them. Each value is for the lowest structure found in which the adsorbate stays whole, counted from the clean slab and the free adsorbate, and is negative for binding. A member that reacted in every start, or in effect in its lowest structure, is missing. Reactions weren't searched for and no barrier was calculated, so a member with no remark on a lower product may be only metastable too. Members can also differ in their cell, as each one's coverage shows, and unlike surfaces in their slab's thickness and in how fully they're ended."], "members": [{"member": "BF3", "note": "0.9 per nm²; B bonded to the surface's O at 1.53 Å, hydrogen-bonded, with 1 O–H bond of the slab opened, reaching below the outermost atoms; counted from a metastable form of the clean slab; its class is unchecked against measurements", "r²SCAN+rVV10": -1.81, "rev-vdW-DF2": -1.49, "RPBE-D3": -1.3, "HSE06-D3": -1.68, "ωB97M-V": -1.81}, {"member": "NF3", "note": "0.9 per nm²; N partly bonded to the surface's Al at 2.42 Å; counted from a metastable form of the clean slab; its class is unchecked against measurements", "r²SCAN+rVV10": -0.4, "rev-vdW-DF2": -0.27, "RPBE-D3": -0.17, "HSE06-D3": -0.29, "ωB97M-V": -0.39}, {"member": "ClF3", "note": "0.9 per nm²; F bonded to the surface's Al at 2.12 Å, reaching below the outermost atoms; counted from a metastable form of the clean slab; the search also met a lower product of a reaction, at -2.61 eV in r²SCAN+rVV10; its class is unchecked against measurements", "r²SCAN+rVV10": -1.27, "rev-vdW-DF2": -1.18, "RPBE-D3": -0.98, "HSE06-D3": -0.88, "ωB97M-V": -0.9}], "agreement": {"margin": 0.05, "all methods": {"on_each_member's_sign": {"agree": 3, "disagree": 0}, "on_each_pair's_order": {"agree": 3, "disagree": 0}}, "rev-vdW-DF2 against r²SCAN+rVV10": {"on_each_member's_sign": {"agree": 3, "disagree": 0}, "on_each_pair's_order": {"agree": 3, "disagree": 0}, "mean_difference": 0.18, "mean_absolute_difference_as_percent_of_the_mean_size": 15.5, "mean_absolute_difference_in_changes_between_members_as_percent_of_their_mean_size": 16.3}, "RPBE-D3 against r²SCAN+rVV10": {"on_each_member's_sign": {"agree": 3, "disagree": 0}, "on_each_pair's_order": {"agree": 3, "disagree": 0}, "mean_difference": 0.343, "mean_absolute_difference_as_percent_of_the_mean_size": 29.6, "mean_absolute_difference_in_changes_between_members_as_percent_of_their_mean_size": 19.9}, "HSE06-D3 against r²SCAN+rVV10": {"on_each_member's_sign": {"agree": 3, "disagree": 0}, "on_each_pair's_order": {"agree": 3, "disagree": 0}, "mean_difference": 0.21, "mean_absolute_difference_as_percent_of_the_mean_size": 18.1, "mean_absolute_difference_in_changes_between_members_as_percent_of_their_mean_size": 19.9}, "ωB97M-V against r²SCAN+rVV10": {"on_each_member's_sign": {"agree": 3, "disagree": 0}, "on_each_pair's_order": {"agree": 3, "disagree": 0}, "mean_difference": 0.127, "mean_absolute_difference_as_percent_of_the_mean_size": 10.9, "mean_absolute_difference_in_changes_between_members_as_percent_of_their_mean_size": 26.2}}}]}